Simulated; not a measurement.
{"formula": "MgHf4Te8", "space_group": "R-3m", "property": "plasma frequency and Fermi velocity", "method": {"name": "r²SCAN+rVV10", "program": "The DFT code and BoltzTraP2 26.3.1", "known_error": "In our tests on 28 metals, its plasma frequencies missed the measured ones by 13% in the median and were mostly too high, most of all in the magnets Fe and FeSn, at 1.7 and 2.6 times the measured."}, "notes": ["BoltzTraP2 interpolated the bands from 80 irreducible k-points. The sums over the Fermi surface are at 300 K, without spin–orbit coupling. The plasma frequency is Drude's, unscreened. All electrons are taken to have one mean free path λ, which isn't calculated. Correlations that make electrons heavier are left out."], "structure": {"cell": {"a": 7.922, "c": 21.14}, "sites": [["Mg", "3a", 0, 0, 0], ["Hf", "3b", 0, 0, 0.5], ["Hf", "9d", 0.5, 0, 0.5], ["Te", "6c", 0, 0, 0.2496], ["Te", "18h", 0.1649, 0.8351, 0.5837]], "relaxed_in": "r²SCAN+rVV10", "starting_structure": "a guess, made by putting other elements into a structure that a learned potential had relaxed, and scaling its cell"}, "values": {"plasma_frequency_eV": 2.81, "rms_fermi_velocity_1e5_m_per_s": 4.86, "resistivity_times_mean_free_path_1e-16_ohm_m2": 31.2, "lowest_plasma_frequency_eV": 1.61, "highest_plasma_frequency_eV": 3.25, "resistivity_times_mean_free_path_along_best_axis_1e-16_ohm_m2": 23.5, "resistivity_times_mean_free_path_along_worst_axis_1e-16_ohm_m2": 91.0}, "ground_state": {"method": "r²SCAN+rVV10", "program": "dft", "energy_above_hull_meV_per_atom": 36, "magnetic_order": "none"}, "notes_on_the_results": {"notes": ["The plasma frequency is 3.25 eV in the ab plane and 1.61 along c, with a root mean square of 2.81. On their own k-mesh, these sums have 0.38 states per eV and atom at the Fermi level.", "The resistivity times λ is 23.5 × 10⁻¹⁶ Ω m² in the ab plane and 91.0 along c, with a harmonic mean of 31.2."]}, "run_times": {"this_property": ["r²SCAN+rVV10 single point with band energies, 3 runs (13 atoms, 5×5×5 k-mesh): from 8 s (bands at 32 k-points) to 54 s (bands at 320 k-points) on 16 vCPUs, summing to 1.7 min.", "BoltzTraP2, band interpolation and Boltzmann transport, 2 runs (13 atoms, 6 bands): 2 s (32 irreducible k-points) and 2 s (80 irreducible k-points) on 4 vCPUs (AMD EPYC).", "Together these used 27 vCPU-minutes."]}}